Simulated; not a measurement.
{"film": "amorphous In–Ga–Zn oxide (In:Ga:Zn = 3:1:1)", "defect": "one added O", "series": "Added O atoms in amorphous In–Ga–Zn oxide (In:Ga:Zn = 3:1:1), from site to site", "method": "Plane-wave PAW DFT in our DFT code, at the one k-point (¼, ¼, ¼) and at the film's own fixed lattice. r²SCAN found the structures, with the middle of a smooth cutoff at 330 eV in the searches and then at 540 eV. HSE06, DD-PBE0 and HISS are single points at those structures, at 510 eV. DD-PBE0 has 1/ε∞ = 0.26 of exact exchange, by the film's calculated ε∞, and HISS is a double range-separated hybrid. An even number of electrons was relaxed without spin, and then tested for a lower magnetic state in r²SCAN, but in the hybrids only at a peroxide's saddles with a narrow gap. \"HSE06, relaxed\" is no single point, but has each structure converged again in HSE06. At each charge DFT relaxed starting structures about the site. Where a first round of those gave a form of the wanted sort, with an even number of electrons, a learned potential proposed more. The lowest form of that sort was taken, which needn't be the lowest in the cell. Where hops were searched, it then settled, step by step, into any lower minimum that it reaches with its charge kept, either over less than 0.2 eV or, if that minimum is no hop away, by a way no higher than its lowest hop. The film wasn't annealed about it. At −2 the added O is an oxide ion like the rest, and is taken to be the one that is left over when all O are matched to the perfect film's sites by the least movement. At 0 two O are bonded, as a peroxide. The first starts lay within about 3.5 Å of the chosen O, and were followed wherever they relaxed to. The charge −1, which has one hole within 4.2 Å of the added O, was searched from their forms. A single hole counts as trapped if two atoms have at least 0.45 of its spin in r²SCAN, by Hirshfeld's moments. r²SCAN tends to spread a hole, and to distort the film too little about it. It may find none where a hybrid would, and the hybrids' single points may bind one too weakly. That, or a missed form, would make the correlation energy U too low. So a hole was also relaxed in HSE06 directly, with the metals pushed back from one O near the defect, and the spin set there. It began from r²SCAN's lowest minimum, or from the form with no hole, and r²SCAN's starts may include its result. In \"HSE06, relaxed\", levels and comparisons between sites take the lower of the two forms, unless that hole went over 4.2 Å away. Where it's over 0.1 eV the lower, those comparisons leave out the other methods' values that involve this charge, as a film's means always do. They leave out those values in every method where HSE06's hole didn't stay at the defect, and r²SCAN's lies over 0.2 eV above one that spread or went elsewhere. A hop moves the defect by over 1.5 Å, or changes which anions are bonded to each other. It keeps its charge all the way, and in r²SCAN has a barrier back of at least 0.15 eV. Ways on which the charge leaves for a band weren't aimed at, and don't count. An oxide ion often moves by pushing on the next, so any O within 3 Å of it may make that move. But where the spare's own place moves no more than 1.5 Å, it's called a rearrangement, and isn't ranked among the ion's hops. A peroxide's paths were searched without spin, so a lower one on which its two holes part would be missed. A hop's barrier is r²SCAN's highest saddle over the start, with no zero-point energy or correction for images. Where it has several, those within 0.1 eV of that one were tested too, and some lower ones, as where its prefactor is large. So was every saddle at which a peroxide's bond is over 1.6 Å long, or shared with a third O, as the hybrids raise those. Its rate adds the waiting time over any of them that lengthens the wait by a quarter or more in some method. An untested one may still be the slowest. A rate is along that one way, and counts no time in any minimum but the start. A hop's end may fall further. A single hop may be undone, so these aren't the activation energies of diffusion. Climbing-image nudged elastic bands (NEBs) ran towards the likeliest neighbouring minima. A saddle was sought at each hump, and any that converged was relaxed down both sides, until saddles, or NEBs with no hump, joined the two ends, or a few rounds had run. The lowest hops found are given, with each sort of end in turn. Rates are from harmonic transition-state theory with quantum modes and no thermal expansion, times Skodje and Truhlar's tunnelling factor for a parabolic barrier. A prefactor is one saddle's rate divided by exp(−barrier/kT), so it includes the zero-point energy, which the barrier leaves out. Every method's rate has r²SCAN's prefactor, in which any other mode within 15 cm⁻¹ of zero counts as 15. The modes are the whole cell's, at the lower cutoff. Structures and charges are r²SCAN's. A way that was still unjoined after a few rounds of NEBs was dropped, unless those put it under every joined hop, in which case more were run. In, Ga and Zn count as bonded to O, F or N within 2.65, 2.35 and 2.5 Å, and to Cl within 0.35 more. Two anions are bonded within 2.1 Å, or 2.3 with Cl. A metal's count of O leaves out an added O₂. Its bond to O is broken or made if it passes that length by 0.15 Å on both sides.", "film's_making": "The film is modelled by 8 cubic, periodic and stoichiometric cells of 168 atoms, with no surface and no hydrogen of their own. A learned potential cooled each from a melt, at 10 K/ps from 1,900 to 700 K, at no pressure. r²SCAN relaxed the cells to zero pressure, though a cube keeps a shear stress of about 1 GPa, and aged them: it put a vacancy (neutral, and +2) or a proton at each O, or a hydride beside each metal atom, relaxed, undid that and relaxed again, and kept any form that was over 0.04 eV lower with no O–O or metal–metal bond. A wider search can still find lower ones. A sputtered or ALD film isn't made so, and its structure may differ.", "known_errors": "At 14 sites of seven such defects in two compositions, r²SCAN's search was repeated with about twice the starts and paths. Two, of F and Cl in an O's place, found lower starts and hadn't ended. Of the others' 14 lowest barriers, eight stayed within 0.05 eV, and six fell, by 3 to 23%, so a lower hop is often missed. Converged again in cells four times as large, in r²SCAN at the lower cutoff, 13 barriers moved by 0.06 eV (root mean square; 4% of their mean), and one of them by about 20%. Another, which moves 26 atoms, didn't converge there. At the same structures, 94 r²SCAN barriers, none of them O₂'s, differed in VASP by 0.05 eV (root mean square; 4% of their mean), and the oxide ion's by 9%. Against the RPA at the same structures, 131 barriers of F, Cl, N₂ and the oxide ion differed by 8% in r²SCAN, 4% in HSE06, 5% in DD-PBE0 and 14% in HISS (root mean squares, over their mean of 1.3 eV). But 31 of a peroxide were on average 5% under the RPA's in r²SCAN, and 28% over it in HSE06, 33% in DD-PBE0 and 55% in HISS. These defects' prefactors weren't tested, and nor was the harmonic approximation.", "lab_check": "We know of no measured barrier or rate that is surely this defect's, so these values are unchecked.", "cell": {"atoms": "In42 Ga14 Zn14 O98", "side_Å": 12.97, "film's_density_g/cm³": 6.27}, "site": "cell 8, site 108, an O that was chosen at random, apart from its cell's others", "charges": [{"charge": "−2", "start": {"it_is": "an oxide ion", "its_anions": [{"atom": "O", "its_metals_(and_how_many_O_each_has)": "Ga at 1.92 Å (6 O), In at 2.16 Å (6 O), In at 2.23 Å (6 O)", "Bader_charge_e": -1.3}]}, "other_charges'_lowest_forms,_with_electrons_at_the_conduction_edge": {"0": {"away_Å": 6.3, "over_this_start,_with_that_move_but_no_barrier_eV": {"r²SCAN": 0.66, "HSE06": 0.75, "DD-PBE0": 1.42, "HISS": 1.37, "HSE06, relaxed": 0.84}}, "−1": {"away_Å": 6.6, "over_this_start,_with_that_move_but_no_barrier_eV": {"r²SCAN": 0.83, "HSE06": 1.08, "DD-PBE0": 1.42, "HISS": 1.44, "HSE06, relaxed": 1.11}}}, "search": "22 relaxations at neighbouring places, 25 NEBs and 23 saddles, some of which may be the same", "hops": [{"hop": "the spare oxide ion moves on", "the_spare's_place_moves,_whichever_O_takes_it,_by_Å": 2.55, "saddles_on_the_way": 2, "film's_change": {"furthest_move": "O by 2.47 Å", "move_over_0.5_Å": "9 O and 2 Zn", "bonds_broken": "6 In–O, 2 Ga–O and 2 Zn–O", "bonds_made": "5 In–O, 1 Ga–O and 2 Zn–O"}, "saddle": {"its_unstable_mode_moves_most": "O", "moving_O's_metals": "Zn at 1.93 Å (5 O), In at 2.08 Å (6 O), In at 2.15 Å (6 O), Zn at 2.46 Å (5 O)", "atoms_within_3.5_Å_of_the_moving_O_xyz": "O 0.00 0.00 0.00; Zn 1.68 -0.73 -0.62; In -1.26 0.55 1.56; In -0.44 1.37 -1.59; Zn -0.78 -1.73 -1.56; O -1.94 1.73 -0.10; O 0.78 -2.50 -0.44; O 1.43 0.35 -2.24; In 1.88 1.34 1.49; O 0.53 0.24 2.77; O 1.12 2.65 -0.60; O -1.53 -0.20 -2.60; O 3.04 -0.22 0.65; O -1.96 -1.39 2.08; O 0.27 2.66 1.95; O -1.95 -2.84 -0.48", "imaginary_wavenumber_cm⁻¹": 131}, "end": {"it_is": "an oxide ion", "its_anions": [{"atom": "O", "its_metals_(and_how_many_O_each_has)": "Zn at 1.94 Å (5 O), In at 2.11 Å (5 O), In at 2.14 Å (6 O), In at 2.22 Å (6 O)", "Bader_charge_e": -1.31}]}, "end_over_the_start_eV": {"r²SCAN": 0.38, "HSE06": 0.34, "DD-PBE0": 0.34, "HISS": 0.25, "HSE06, relaxed": 0.35}, "barrier_eV": {"r²SCAN": 0.71, "HSE06": 0.69, "DD-PBE0": 0.68, "HISS": 0.62, "HSE06, relaxed": 0.7}, "barrier's_range_across_methods": {"eV": 0.09, "percent_of_their_mean": 14}, "zero-point_change_eV": 0.02, "rates": {"100 °C": {"prefactor_THz": 1.1, "log10_of_the_rate_per_second": {"r²SCAN": 2.4, "HSE06": 2.7, "DD-PBE0": 2.8, "HISS": 3.7, "HSE06, relaxed": 2.7}, "range_in_decades": 1.3}, "250 °C": {"prefactor_THz": 1.3, "log10_of_the_rate_per_second": {"r²SCAN": 5.2, "HSE06": 5.5, "DD-PBE0": 5.5, "HISS": 6.1, "HSE06, relaxed": 5.4}, "range_in_decades": 0.9}, "400 °C": {"prefactor_THz": 1.4, "log10_of_the_rate_per_second": {"r²SCAN": 6.8, "HSE06": 7.0, "DD-PBE0": 7.0, "HISS": 7.5, "HSE06, relaxed": 6.9}, "range_in_decades": 0.7}}}, {"hop": "the spare oxide ion moves on", "the_spare's_place_moves,_whichever_O_takes_it,_by_Å": 4.68, "saddles_on_the_way": 3, "film's_change": {"furthest_move": "O by 2.67 Å", "move_over_0.5_Å": "9 O, 1 Ga and 1 Zn", "bonds_broken": "7 In–O, 3 Ga–O and 2 Zn–O", "bonds_made": "6 In–O, 1 Ga–O and 2 Zn–O"}, "saddle": {"its_unstable_mode_moves_most": "O", "moving_O's_metals": "In at 2.07 Å (6 O), In at 2.18 Å (5 O), In at 2.40 Å (7 O)", "atoms_within_3.5_Å_of_the_moving_O_xyz": "O 0.00 0.00 0.00; In 1.34 -1.45 -0.63; In -0.81 0.73 -1.88; In -1.84 -1.47 0.43; O 1.17 0.12 -2.36; O -2.27 0.47 1.37; Ga 2.00 1.01 1.50; O 0.18 -2.54 0.91; O -1.99 -1.15 -1.64; O 0.46 1.93 2.04; Zn 0.26 3.01 0.43; O -1.06 2.70 -0.97; O 2.15 2.33 -0.14; O 3.10 -0.35 0.60; In -1.07 0.94 3.09", "imaginary_wavenumber_cm⁻¹": 75}, "end": {"it_is": "an oxide ion", "its_anions": [{"atom": "O", "its_metals_(and_how_many_O_each_has)": "Ga at 1.83 Å (4 O), In at 2.11 Å (7 O), In at 2.11 Å (7 O)", "Bader_charge_e": -1.3}]}, "end_over_the_start_eV": {"r²SCAN": 0.6, "HSE06": 0.41, "DD-PBE0": 0.39, "HISS": 0.07, "HSE06, relaxed": 0.43}, "barrier_eV": {"r²SCAN": 1.05, "HSE06": 0.98, "DD-PBE0": 0.98, "HISS": 0.96, "HSE06, relaxed": 0.99}, "barrier's_range_across_methods": {"eV": 0.09, "percent_of_their_mean": 9}, "zero-point_change_eV": 0.03, "other_saddles_that_slow_it": [{"over_r²SCAN's_highest_eV": {"r²SCAN": -0.05, "HSE06": -0.12, "DD-PBE0": -0.13, "HISS": -0.26}, "imaginary_wavenumber_cm⁻¹": 42, "zero-point_change_eV": 0.06, "prefactor_THz": {"100 °C": 1.1, "250 °C": 1.5, "400 °C": 1.8}}], "rates": {"100 °C": {"prefactor_THz": 5.6, "log10_of_the_rate_per_second": {"r²SCAN": -1.8, "HSE06": -0.6, "DD-PBE0": -0.5, "HISS": -0.2, "HSE06, relaxed": -0.6}, "range_in_decades": 1.6}, "250 °C": {"prefactor_THz": 6.7, "log10_of_the_rate_per_second": {"r²SCAN": 2.3, "HSE06": 3.2, "DD-PBE0": 3.3, "HISS": 3.6, "HSE06, relaxed": 3.2}, "range_in_decades": 1.3}, "400 °C": {"prefactor_THz": 7.3, "log10_of_the_rate_per_second": {"r²SCAN": 4.5, "HSE06": 5.3, "DD-PBE0": 5.4, "HISS": 5.7, "HSE06, relaxed": 5.3}, "range_in_decades": 1.1}}, "notes": ["Its rates count the other saddle given too, while the barrier and the prefactor beside them are those of r²SCAN's highest alone. A height over it is from single points at both saddles, as the search left them, with spin tested only at a narrow gap. Relaxed HSE06 takes HSE06's."]}], "barriers_of_the_other_hops_that_were_found,_in_r²SCAN_at_the_lower_cutoff_eV": [1.17, 1.19, 1.31, 1.59], "notes": ["r²SCAN's search also met a minimum 0.11 eV under the start, with the defect 6.3 Å away and 20 of the atoms moved by over 0.5 Å. That may be a gain of the film's own.", "In r²SCAN, another charge's lowest form lies under the top of every hop that was found, so it may sooner change its charge. Doing so in place may take more."]}, {"charge": "0", "start": {"it_is": "a peroxide ion", "bonds": ["O–O at 1.480 Å"], "its_anions": [{"atom": "O", "its_metals_(and_how_many_O_each_has)": "Ga at 1.97 Å (5 O), In at 2.19 Å (5 O)", "Bader_charge_e": -0.7}, {"atom": "O", "its_metals_(and_how_many_O_each_has)": "Zn at 2.01 Å (4 O), In at 2.20 Å (6 O)", "Bader_charge_e": -0.7}]}, "other_charges'_lowest_forms,_with_electrons_at_the_conduction_edge": {"−1": {"away_Å": 1.9, "over_this_start,_with_that_move_but_no_barrier_eV": {"r²SCAN": 0.17, "HSE06": 0.33, "DD-PBE0": -0.01, "HISS": 0.07, "HSE06, relaxed": 0.27}}, "−2": {"away_Å": 6.3, "over_this_start,_with_that_move_but_no_barrier_eV": {"r²SCAN": -0.66, "HSE06": -0.75, "DD-PBE0": -1.42, "HISS": -1.37, "HSE06, relaxed": -0.84}}}, "search": "36 relaxations at neighbouring places, 15 NEBs and 20 saddles, some of which may be the same", "hops": [{"hop": "the O–O bond passes to another pair of O", "saddles_on_the_way": 1, "film's_change": {"furthest_move": "O by 1.81 Å", "move_over_0.5_Å": "2 O", "bonds_broken": "2 Zn–O", "bonds_made": "2 In–O"}, "saddle": {"its_unstable_mode_moves_most": "O", "bonds": ["O–O at 1.967 Å", "O–O at 1.940 Å"], "its_anions": [{"atom": "O", "its_metals_(and_how_many_O_each_has)": "In at 2.14 Å (6 O), In at 2.15 Å (5 O), In at 2.17 Å (6 O)", "Bader_charge_e": -1.04}, {"atom": "O", "its_metals_(and_how_many_O_each_has)": "Ga at 1.96 Å (5 O), Zn at 2.16 Å (5 O), In at 2.22 Å (5 O)", "Bader_charge_e": -1.03}, {"atom": "O", "its_metals_(and_how_many_O_each_has)": "Zn at 1.98 Å (5 O), In at 2.22 Å (6 O), In at 2.37 Å (6 O)", "Bader_charge_e": -0.69}], "moving_O's_metals": "Zn at 1.98 Å (5 O), In at 2.22 Å (6 O), In at 2.37 Å (6 O)", "atoms_within_3.5_Å_of_the_moving_O_xyz": "O 0.00 0.00 0.00; O 1.56 1.14 0.11; O -1.73 -0.90 0.26; Zn -0.45 1.89 0.40; In 1.59 -1.50 -0.39; In -1.43 -0.50 -1.82; O 0.32 -1.62 -2.14; O 0.77 -0.40 2.63; O -1.34 1.48 2.05; In -1.66 -0.53 2.40; Ga 2.29 0.53 1.82; O 0.52 -2.85 0.83; O -0.23 0.91 -2.97; O -0.38 3.20 -1.00; O 3.17 -0.89 0.84", "imaginary_wavenumber_cm⁻¹": 321}, "end": {"it_is": "a peroxide ion", "bonds": ["O–O at 1.457 Å"], "its_anions": [{"atom": "O", "its_metals_(and_how_many_O_each_has)": "In at 2.13 Å (6 O), In at 2.16 Å (5 O)", "Bader_charge_e": -0.7}, {"atom": "O", "its_metals_(and_how_many_O_each_has)": "Zn at 2.03 Å (4 O), In at 2.10 Å (5 O), In at 2.60 Å (7 O)", "Bader_charge_e": -0.68}]}, "end_over_the_start_eV": {"r²SCAN": 0.05, "HSE06": 0.06, "DD-PBE0": 0.06, "HISS": 0.08, "HSE06, relaxed": 0.05}, "barrier_eV": {"r²SCAN": 0.99, "HSE06": 1.46, "DD-PBE0": 1.5, "HISS": 1.83, "HSE06, relaxed": 1.46}, "barrier's_range_across_methods": {"eV": 0.83, "percent_of_their_mean": 58}, "zero-point_change_eV": -0.06, "rates": {"100 °C": {"prefactor_THz": 60.0, "log10_of_the_rate_per_second": {"r²SCAN": 0.4, "HSE06": -6.0, "DD-PBE0": -6.5, "HISS": -10.9, "HSE06, relaxed": -5.9}, "range_in_decades": 11.3}, "250 °C": {"prefactor_THz": 46.0, "log10_of_the_rate_per_second": {"r²SCAN": 4.1, "HSE06": -0.4, "DD-PBE0": -0.8, "HISS": -3.9, "HSE06, relaxed": -0.4}, "range_in_decades": 8.0}, "400 °C": {"prefactor_THz": 41.0, "log10_of_the_rate_per_second": {"r²SCAN": 6.2, "HSE06": 2.7, "DD-PBE0": 2.4, "HISS": -0.1, "HSE06, relaxed": 2.7}, "range_in_decades": 6.2}}}], "barriers_of_the_other_hops_that_were_found,_in_r²SCAN_at_the_lower_cutoff_eV": [1.3, 1.3, 1.43, 1.53, 1.53, 1.66], "notes": ["r²SCAN's search also met a minimum 0.12 eV under the start, with the defect 2.7 Å away and 5 of the atoms moved by over 0.5 Å.", "In r²SCAN, HSE06, DD-PBE0, HISS and relaxed HSE06, another charge's lowest form lies under the top of every hop that was found, so it may sooner change its charge in a film that has free electrons. Doing so in place may take more."]}], "note_on_the_runs": "A run of rough relaxations has up to four, with the time of all and the steps of the longest.", "run_times": ["rough r²SCAN relaxations of a search, in our DFT code, 15 runs (169 atoms): 271 to 2,408 s each on 4 vCPUs (AMD EPYC, Intel Xeon).", "rough r²SCAN bands, with their saddles and descents, in our DFT code, 40 runs (169 atoms): 203 to 5,372 s each on 4 vCPUs (AMD EPYC, Intel Xeon).", "r²SCAN saddle search and single point, in our DFT code, 3 runs (169 atoms): 282 to 456 s each on 8 vCPUs (AMD EPYC).", "single points in HSE06, DD-PBE0, HISS, with the search for lower states, in our DFT code, 2 runs (169 atoms): 43 to 61 s each on one H100.", "HSE06 saddle search and single point, in our DFT code, 3 runs (169 atoms): 581 to 810 s each on 16 vCPUs (AMD EPYC).", "r²SCAN relaxation and single point, in our DFT code, 3 runs (169 atoms): 282 to 430 s each on 8 vCPUs (AMD EPYC, Intel Xeon).", "single points in HSE06, DD-PBE0, HISS, with the search for lower states, in our DFT code, 4 runs (169 atoms): 617 to 1,425 s each on 16 vCPUs (AMD EPYC, Intel Xeon).", "HSE06 relaxation and single point, in our DFT code (169 atoms): 23 s on one H100.", "the whole cell's rough r²SCAN force constants, by finite differences, in our DFT code, 7 runs (169 atoms): 171 to 252 s each on one H100.", "HSE06 relaxation and single point, in our DFT code, 2 runs (169 atoms): 490 to 497 s each on 16 vCPUs (AMD EPYC).", "single points in r²SCAN, HSE06, DD-PBE0, HISS, with the search for lower states, in our DFT code, 3 runs (169 atoms): 41 to 61 s each on one H100."]}